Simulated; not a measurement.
{"series": "Whole layers on bare θ-TaN(0001), ending in Ta", "what_changes": "the metal", "about": "These values are gathered from the members' own records, and the series may have further members that aren't given here. A pair of members is compared in the methods that have both. The methods disagree on it if two put it in opposite orders, each by more than any stated margin, and it's otherwise too close to tell if one is within that margin. Signs are counted likewise. A percentage is null where the mean size is within the margin. Agreement between methods doesn't show that they're right.", "quantities": [{"quantity": "layer 1's energy per atom over the bulk metal, in eV", "methods_and_checks": ["Slab DFT in our DFT code, on pseudomorphic layers in the face's smallest cell, whose stacking r²SCAN+rVV10 chose and each method relaxed (VASP's values are single points). A negative first layer wets. This method missed our own mark against measurements. In r²SCAN+rVV10 the first layer's sign gave the observed growth in 29 of 35 pairs, and wrongly said 'wets' in 1 and 'does not wet' in 5, while guessing that metals alone are wetted gets 29. Most of the latter misses are cobalt's. Real growth needn't be in equilibrium, and no nitride or carbide was among those pairs. On twelve of their own faces, metals' layers, which should be zero, were within 0.04 eV of it (about 1% of their cohesive energies). The smallest cell can hold a layer that isn't stable. "], "members": [{"member": "Ag", "note": "Its own record lists doubts.", "r²SCAN+rVV10": -0.53, "PBEsol": -0.58, "rev-vdW-DF2": -0.57, "RPBE": -0.55}, {"member": "Al", "note": "Its own record lists doubts.", "r²SCAN+rVV10": -1.04, "PBEsol": -0.97, "rev-vdW-DF2": -0.96, "RPBE": -0.87}, {"member": "Co", "note": "Its own record lists doubts.", "r²SCAN+rVV10": -0.13, "PBEsol": -0.01, "rev-vdW-DF2": -0.09, "RPBE": -0.15}, {"member": "Cu", "note": "Its own record lists doubts.", "r²SCAN+rVV10": -0.28, "PBEsol": -0.31, "rev-vdW-DF2": -0.38, "RPBE": -0.41}, {"member": "Mo", "note": "Its own record lists doubts.", "r²SCAN+rVV10": 0.2, "PBEsol": 0.25, "rev-vdW-DF2": 0.22, "RPBE": 0.18}, {"member": "Nb", "note": "Its own record lists doubts.", "r²SCAN+rVV10": -0.26, "PBEsol": -0.2, "rev-vdW-DF2": -0.21, "RPBE": -0.2}, {"member": "Ni", "note": "Its own record lists doubts.", "r²SCAN+rVV10": -0.37, "PBEsol": -0.47, "rev-vdW-DF2": -0.54, "RPBE": -0.57}, {"member": "Os", "note": "Its own record lists doubts.", "r²SCAN+rVV10": -0.03, "PBEsol": 0.02, "rev-vdW-DF2": -0.07, "RPBE": -0.11}, {"member": "Pd", "note": "Its own record lists doubts.", "r²SCAN+rVV10": -1.24, "PBEsol": -1.26, "rev-vdW-DF2": -1.25, "RPBE": -1.27}, {"member": "Pt", "note": "Its own record lists doubts.", "r²SCAN+rVV10": -1.49, "PBEsol": -1.44, "rev-vdW-DF2": -1.47, "RPBE": -1.49}, {"member": "Re", "note": "Its own record lists doubts.", "r²SCAN+rVV10": 0.25, "PBEsol": 0.34, "rev-vdW-DF2": 0.28, "RPBE": 0.24}, {"member": "Rh", "note": "Its own record lists doubts.", "r²SCAN+rVV10": -1.19, "PBEsol": -1.11, "rev-vdW-DF2": -1.16, "RPBE": -1.23}, {"member": "Ru", "note": "Its own record lists doubts.", "r²SCAN+rVV10": -0.38, "PBEsol": -0.3, "rev-vdW-DF2": -0.36, "RPBE": -0.44}, {"member": "Ta", "note": "Its own record lists doubts.", "r²SCAN+rVV10": -0.18, "PBEsol": -0.16, "rev-vdW-DF2": -0.17, "RPBE": -0.15}, {"member": "Ti", "note": "Its own record lists doubts.", "r²SCAN+rVV10": -0.47, "PBEsol": -0.36, "rev-vdW-DF2": -0.35, "RPBE": -0.32}, {"member": "V", "note": "Its own record lists doubts.", "r²SCAN+rVV10": -0.03, "PBEsol": 0.26, "rev-vdW-DF2": 0.21, "RPBE": 0.22}, {"member": "W", "note": "Its own record lists doubts.", "r²SCAN+rVV10": 0.42, "PBEsol": 0.41, "rev-vdW-DF2": 0.35, "RPBE": 0.33}], "agreement": {"margin": 0.04, "PBEsol against r²SCAN+rVV10": {"on_each_member's_sign": {"agree": 14, "disagree": 0, "too_close_to_tell": 3}, "on_each_pair's_order": {"agree": 128, "disagree": 1, "too_close_to_tell": 7}, "mean_difference": 0.0506, "mean_absolute_difference_as_percent_of_the_mean_size": 15.1, "mean_absolute_difference_in_changes_between_members_as_percent_of_their_mean_size": 14.8}, "rev-vdW-DF2 against r²SCAN+rVV10": {"on_each_member's_sign": {"agree": 15, "disagree": 0, "too_close_to_tell": 2}, "on_each_pair's_order": {"agree": 125, "disagree": 1, "too_close_to_tell": 10}, "mean_difference": 0.0135, "mean_absolute_difference_as_percent_of_the_mean_size": 12.8, "mean_absolute_difference_in_changes_between_members_as_percent_of_their_mean_size": 15.6}, "RPBE against r²SCAN+rVV10": {"on_each_member's_sign": {"agree": 15, "disagree": 0, "too_close_to_tell": 2}, "on_each_pair's_order": {"agree": 122, "disagree": 3, "too_close_to_tell": 11}, "mean_difference": -0.00235, "mean_absolute_difference_as_percent_of_the_mean_size": 16.0, "mean_absolute_difference_in_changes_between_members_as_percent_of_their_mean_size": 19.6}}}, {"quantity": "layer 2's energy per atom over the bulk metal, in eV", "methods_and_checks": ["Slab DFT in our DFT code, on pseudomorphic layers in the face's smallest cell, whose stacking r²SCAN+rVV10 chose and each method relaxed (VASP's values are single points). A negative first layer wets. This method missed our own mark against measurements. In r²SCAN+rVV10 the first layer's sign gave the observed growth in 29 of 35 pairs, and wrongly said 'wets' in 1 and 'does not wet' in 5, while guessing that metals alone are wetted gets 29. Most of the latter misses are cobalt's. Real growth needn't be in equilibrium, and no nitride or carbide was among those pairs. On twelve of their own faces, metals' layers, which should be zero, were within 0.04 eV of it (about 1% of their cohesive energies). The smallest cell can hold a layer that isn't stable. "], "members": [{"member": "Ag", "note": "Its own record lists doubts.", "r²SCAN+rVV10": -0.18, "PBEsol": -0.16, "rev-vdW-DF2": -0.16, "RPBE": -0.14}, {"member": "Al", "note": "Its own record lists doubts.", "r²SCAN+rVV10": -0.12, "PBEsol": -0.13, "rev-vdW-DF2": -0.15, "RPBE": -0.15}, {"member": "Co", "note": "Its own record lists doubts.", "r²SCAN+rVV10": 0.36, "PBEsol": 0.65, "rev-vdW-DF2": 0.55, "RPBE": 0.41}, {"member": "Cu", "note": "Its own record lists doubts.", "r²SCAN+rVV10": 0.12, "PBEsol": 0.14, "rev-vdW-DF2": 0.07, "RPBE": 0.02}, {"member": "Mo", "note": "Its own record lists doubts.", "r²SCAN+rVV10": 0.16, "PBEsol": 0.13, "rev-vdW-DF2": 0.14, "RPBE": 0.14}, {"member": "Nb", "note": "Its own record lists doubts.", "r²SCAN+rVV10": 0.13, "PBEsol": 0.12, "rev-vdW-DF2": 0.13, "RPBE": 0.14}, {"member": "Ni", "note": "Its own record lists doubts.", "r²SCAN+rVV10": 0.58, "PBEsol": 0.78, "rev-vdW-DF2": 0.67, "RPBE": 0.55}, {"member": "Os", "note": "Its own record lists doubts.", "r²SCAN+rVV10": 0.66, "PBEsol": 0.63, "rev-vdW-DF2": 0.54, "RPBE": 0.45}, {"member": "Pd", "note": "Its own record lists doubts.", "r²SCAN+rVV10": 0.12, "PBEsol": 0.14, "rev-vdW-DF2": 0.06, "RPBE": 0.0}, {"member": "Pt", "note": "Its own record lists doubts.", "r²SCAN+rVV10": 0.17, "PBEsol": 0.19, "rev-vdW-DF2": 0.11, "RPBE": 0.03}, {"member": "Re", "note": "Its own record lists doubts.", "r²SCAN+rVV10": -0.02, "PBEsol": -0.05, "rev-vdW-DF2": -0.09, "RPBE": -0.15}, {"member": "Rh", "note": "Its own record lists doubts.", "r²SCAN+rVV10": 0.69, "PBEsol": 0.83, "rev-vdW-DF2": 0.74, "RPBE": 0.63}, {"member": "Ru", "note": "Its own record lists doubts.", "r²SCAN+rVV10": 0.7, "PBEsol": 0.69, "rev-vdW-DF2": 0.61, "RPBE": 0.52}, {"member": "Ta", "note": "Its own record lists doubts.", "r²SCAN+rVV10": 0.1, "PBEsol": 0.09, "rev-vdW-DF2": 0.1, "RPBE": 0.11}, {"member": "Ti", "note": "Its own record lists doubts.", "r²SCAN+rVV10": 0.03, "PBEsol": 0.01, "rev-vdW-DF2": 0.01, "RPBE": 0.02}, {"member": "V", "note": "Its own record lists doubts.", "r²SCAN+rVV10": -0.04, "PBEsol": -0.11, "rev-vdW-DF2": -0.09, "RPBE": -0.14}, {"member": "W", "note": "Its own record lists doubts.", "r²SCAN+rVV10": 0.23, "PBEsol": 0.21, "rev-vdW-DF2": 0.23, "RPBE": 0.24}], "agreement": {"margin": 0.04, "PBEsol against r²SCAN+rVV10": {"on_each_member's_sign": {"agree": 14, "disagree": 0, "too_close_to_tell": 3}, "on_each_pair's_order": {"agree": 113, "disagree": 2, "too_close_to_tell": 21}, "mean_difference": 0.0276, "mean_absolute_difference_as_percent_of_the_mean_size": 21.5, "mean_absolute_difference_in_changes_between_members_as_percent_of_their_mean_size": 28.0}, "rev-vdW-DF2 against r²SCAN+rVV10": {"on_each_member's_sign": {"agree": 14, "disagree": 0, "too_close_to_tell": 3}, "on_each_pair's_order": {"agree": 114, "disagree": 2, "too_close_to_tell": 20}, "mean_difference": -0.0129, "mean_absolute_difference_as_percent_of_the_mean_size": 20.9, "mean_absolute_difference_in_changes_between_members_as_percent_of_their_mean_size": 24.6}, "RPBE against r²SCAN+rVV10": {"on_each_member's_sign": {"agree": 11, "disagree": 0, "too_close_to_tell": 6}, "on_each_pair's_order": {"agree": 106, "disagree": 2, "too_close_to_tell": 28}, "mean_difference": -0.0594, "mean_absolute_difference_as_percent_of_the_mean_size": 28.3, "mean_absolute_difference_in_changes_between_members_as_percent_of_their_mean_size": 28.5}}}]}